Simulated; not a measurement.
{"formula": "SrRu3Sn6", "space_group": "Cmcm", "property": "orbital make-up of the electronic states", "method": {"name": "r²SCAN, with Löwdin's projections of the states", "program": "our DFT code", "known_error": "In our tests on 61 crystals, our DFT code and VASP agreed within 0.05 eV on a centre and 1 point on a share nine times in ten, but another choice of orbitals often changes a share by 10 to 60% of itself, and typically moves a centre by 0.1 eV, or by 0.3 for an early metal's d and 0.7 for a metal's p."}, "notes": ["Our DFT code projects the states on free atoms' orbitals, made orthogonal by Löwdin's method, and our own script averages over energy, so counts and shares are approximate.", "A shell's centre is the mean energy of the middle 80% of its filled states, over all its element's atoms, and its marks are the means around their 10% and 90% points. Its count includes its share of the bonds, so a formally empty shell has one too.", "Energies are from the Fermi level, and states are counted down to −12 eV, or −17 for Sn 5s and Sn 5p. A shell may have gaps between its marks, so its centre is a mean and needn't be a level. Weight in a distant band can pull a mark far out, and the centre too.", "Densities of states are of both spins, and are converged to about 5%, except beside narrow peaks and in dips. Those at the Fermi level are averaged over about 0.1 eV, so beside a steep edge they take in its tail.", "The rest of the states lies in shells that aren't named, such as most elements' outer s, or in no orbital, as between the atoms. Most metals' empty p shells aren't projected on, so their neighbours' counts and shares take in part of that weight.", "The empty d shell of Sr is projected on for the shares, and not for the counts.", "The d shell of Sr is wide enough to take in part of the neighbours' states, so its weight at the Fermi level can be too high.", "These states are calculated without spin–orbit coupling, which would split Sn 5p."], "values": {"filled_shells": {"Ru 4d": {"electrons_per_atom": 7.6, "centre_eV": -2.23, "lower_mark_eV": -4.8, "upper_mark_eV": -0.6}, "Sn 5s": {"electrons_per_atom": 1.5, "centre_eV": -7.39, "lower_mark_eV": -9.7, "upper_mark_eV": -3.1}, "Sn 5p": {"electrons_per_atom": 2.6, "centre_eV": -3.02, "lower_mark_eV": -7.0, "upper_mark_eV": -0.8}}, "states_at_the_fermi_level_per_eV_per_atom": 0.42, "mean_states_per_eV_per_atom_in_ranges_from_the_fermi_level": {"−1.5 to 0 eV": 0.75, "−0.3 to 0 eV": 0.56, "0 to 0.3 eV": 0.45, "0 to 1.5 eV": 0.39}, "shares_at_the_fermi_level_percent": {"Ru 4d": 57, "Sn 5p": 30, "Sr 4d": 5, "Sn 5s": 4, "the rest": 4}, "states_at_the_fermi_level_per_eV_per_atom_of_its_element": {"Sr 4d": 0.2, "Ru 4d": 0.81, "Sn 5s": 0.032, "Sn 5p": 0.21}}, "structure": {"cell": {"a": 8.077, "b": 26.203, "c": 4.413}, "sites": [["Sr", "4c", 0, 0.0913, 0.25], ["Ru", "4c", 0, 0.537, 0.25], ["Ru", "8g", 0.1887, 0.716, 0.25], ["Sn", "4c", 0, 0.2519, 0.25], ["Sn", "4c", 0, 0.6346, 0.25], ["Sn", "8g", 0.1885, 0.8246, 0.25], ["Sn", "8g", 0.197, 0.4523, 0.25]], "relaxed_in": "r²SCAN", "starting_structure": "a guess, made by putting other elements into another crystal's structure, and relaxing or resizing it with learned potentials"}, "ground_state": {"method": "r²SCAN", "program": "our DFT code", "energy_above_hull_meV_per_atom": 4, "magnetic_order": "none"}, "notes_on_the_results": {"notes": ["Within 1.5 eV of the Fermi level the density of states, per eV and atom and averaged over about 0.1 eV, is highest (1.05) at −1.30 eV. Within 1.5 eV of the Fermi level it is lowest (0.33) at +0.70 eV."]}, "run_times": {"this_property": ["Our DFT code, r²SCAN single point with density of states, 2 runs (20 atoms, 200 k-points, 1,215-point k-mesh for the density of states): 1.8 to 3.0 min each on 16 vCPUs.", "Of these, the runs added for the analysis of the shells (methods run: r²SCAN) used 29 vCPU-minutes.", "Of these, the runs added for the analysis of the Fermi level (methods run: r²SCAN) used 47 vCPU-minutes.", "A calculation may also rest on runs that weren't added for it."]}}